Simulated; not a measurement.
{"formula": "CaZr2F10", "space_group": "C2/c", "property": "lattice thermal conductivity", "of": {"temperature_K": 300}, "method": {"name": "harmonic phonons by finite displacements in r²SCAN", "program": "Our DFT code for the forces and phonopy 4.13 for the interpolation, with our own scripts for the force constants and sums", "known_error": "In our tests of r²SCAN, 11 of 136 crystals with a measured structure had an imaginary mode, and in 7 crystals whose lowest mode was at 20i to 73i cm⁻¹, VASP's lay within 9 cm⁻¹ of it."}, "notes": ["Wavevectors q are in the reciprocal axes of the conventional cell.", "The remaining notes are on the crystal's structure and ground state.", "The gap of a halide in r²SCAN is typically 25 to 35% too narrow, by our tests."], "caution": "Some of these results are doubtful; see the notes after them.", "structure": {"cell": {"a": 5.582, "b": 15.822, "c": 8.809, "beta": 106.37}, "sites": [["Ca", "4e", 0, 0.0709, 0.25], ["Zr", "8f", 0.1821, 0.3508, 0.0742], ["F", "4e", 0, 0.3245, 0.25], ["F", "4e", 0, 0.8101, 0.25], ["F", "8f", 0.1206, 0.2167, 0.0673], ["F", "8f", 0.1529, 0.3654, 0.5786], ["F", "8f", 0.1883, 0.0656, 0.0546], ["F", "8f", 0.2389, 0.4551, 0.2064]], "relaxed_in": "r²SCAN", "starting_structure": "a guess, made by putting other elements into another crystal's structure, and relaxing or resizing it with learned potentials"}, "values": {"conductivity_W_per_m_K": null}, "ground_state": {"method": "r²SCAN", "program": "our DFT code", "energy_above_hull_meV_per_atom": 36, "magnetic_order": "none"}, "notes_on_the_results": {"notes": ["No conductivity was calculated, since the Boltzmann equation needs every phonon to be real.", "There are imaginary modes at 3 of the 7 wavevectors that were calculated. The lowest calculated mode is 22i cm⁻¹ at q = (1/3, 1, 1/3). It has 71% of its kinetic energy on F, 18% on Zr and 10% on Ca. F moves furthest. So the crystal would probably distort at 0 K, unless zero-point motion prevents it. Heat can make such a structure stable, which harmonic phonons can't show."]}, "run_times": {"this_property": ["Our DFT code, r²SCAN single point, 43 runs (26 atoms, 24 k-points): 20 to 30 s each on 4 vCPUs (Intel Xeon), summing to 19 min.", "Our DFT code, r²SCAN single point, 179 runs: from 8 s (52 atoms, 12 k-points) to 34 s (78 atoms, 2×2×2 k-mesh) on 16 vCPUs, summing to 42 min.", "Our DFT code, r²SCAN DFPT permittivity and Born charges with their ground state (26 atoms, 24 k-points, further k-points of its own for the field's response): 19 s on 16 vCPUs (AMD EPYC).", "phonopy, phonon spectrum and thermal properties from given force constants (26 atoms): 13 s on 4 vCPUs (AMD EPYC).", "phonopy, phonon density of states from given force constants (26 atoms): 5 s on 4 vCPUs (AMD EPYC).", "Together these used 12 vCPU-hours."]}}